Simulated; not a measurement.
{"title": "A molecule parts over two of the surface's atoms (the etchant: HF; the proton's relay: none; the surface: AlN(10-10), with one NH₂ on each top Al and one H on each top N; the earlier steps: 1 × HF on one N; the atoms to which its halves are drawn: Al and NH₂)", "sort": "a molecule parts over two of the surface's atoms", "series": [{"series": "A molecule parts over two of the surface's atoms (the etchant: HF; the proton's relay: none; the earlier steps: 1 × HF on one anion; the atoms to which its halves are drawn: a cation and NH₂)", "what_changes": "the surface and its site", "here": "AlN(10-10), with one NH₂ on each top Al and one H on each top N; Al and NH₂"}, {"series": "A molecule parts over two of the surface's atoms (the etchant: HX; the proton's relay: none; the surface: AlN(10-10), with one NH₂ on each top Al and one H on each top N; the earlier steps: 1 × HX on one N; the atoms to which its halves are drawn: Al and NH₂)", "what_changes": "the halogen X", "here": "F"}], "method": "The structures were to be converged with r²SCAN+rVV10 on a slab, in VASP 6.6.1, after any search for them with a learned potential.", "no_result": "The step wasn't searched, since the relaxed surface has no open Al and NH₂ side by side at the reacting atom. That is a limit of the search, or an earlier step's proton has moved on. It doesn't show that the step can't happen.", "run_times": ["search for the lowest product with the learned potential PET-MAD and D3(BJ) (146 atoms): 497 s on 16 vCPUs (Intel Xeon).", "r²SCAN+rVV10 relaxation in VASP, with the learned potential PET-MAD choosing the steps, 4 runs (144 to 146 atoms): 272 to 589 s each on 32 vCPUs (AMD EPYC, Intel Xeon).", "r²SCAN+rVV10 single point in VASP, after a rough start in RPBE, 4 runs (144 to 146 atoms): 250 to 312 s each on 32 vCPUs (AMD EPYC).", "r²SCAN+rVV10 relaxation of a molecule in VASP, with the learned potential PET-MAD choosing the steps (2 atoms): 112 s on 8 vCPUs (AMD EPYC).", "r²SCAN+rVV10 single point of a molecule in VASP, after a rough start in RPBE (2 atoms): 94 s on 8 vCPUs (AMD EPYC).", "relaxations with the learned potential PET-MAD and D3(BJ) (146 atoms): 541 s on 8 vCPUs (AMD EPYC)."]}